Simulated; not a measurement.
{"material": "Pm-3m RuAl(110) on Pn-3m Cu₂O(110)", "family": "metals on semiconductors and insulators", "design": {"substrate": "Cu2O", "film": "RuAl", "fit": 1}, "method": "One abrupt interface between two stoichiometric slabs in vacuum, at 0 K, with the film strained to the substrate. Indices are on the axes of each space group's standard setting. Each crystal was relaxed beforehand in r²SCAN+rVV10 in VASP. The learned potential PET-MAD ranked its faces and endings, and with D3 chose the arrangement, and but for magnetic metals and some other magnets set the film's thinning and inner displacements and each slab's far face, which DFT holds as they are. r²SCAN+rVV10 in our DFT code (PAW, 480 eV, dipole correction) relaxed up to 6 Å on each side of the interface, and the same atoms of each slab alone, for up to three pairs of endings. The values are those of the pair with the highest work of separation less the cost of its two cuts, which is the potential's less what the bare slabs gain in DFT. That pair's bare substrate is then looked up in a table, made once beforehand, of the slabs that this library's calculations relaxed for the same cut of that face. The lowest in the same cell and on the same k-mesh is taken, unless one on another mesh, or in a smaller cell that tiles this one, is clearly lower. Any with more paired anions is passed over. The table's slab is run as it stands, in this cell and on this k-mesh, and here it's 0.18 J/m² lower than the search's own. So the work of separation, the substrate's bare levels and the dipole are that slab's. The bare film is the search's own, and may not be its lowest. The field that carries the joined cell's band edges to the interface is still fitted with the search's own slab. Band edges are those of the unstrained bulk crystals in HSE06, plus any spin–orbit shift, lined up by the atoms' potentials in each slab's middle, and followed to the interface along any field there. The spin–orbit shifts of Cu₂O are from r²SCAN in VASP.", "check_against_measurements": {"summary": "The barriers were compared with published measurements on 249 pairs, whatever face was measured and with a pair's two barriers related by its measured gap, and were 0.45 eV off for electrons and 0.53 for holes (root mean square), with the largest misses on wide gaps. Their differences between two substrates under one metal beat predicting none, though for electrons only narrowly without the gaps of over 5 eV, but those between two metals on one substrate didn't: they were 0.44 eV off against 0.38, though 70% of those measured at 0.2 eV or more had the right sign. The works were compared with those of 62 pairs, mostly from liquid drops on ceramics or glass and then raised by 28% (the median by which the solid metals' calculated surface energies exceed their liquids' measured surface tensions), and were 0.76 J/m² too high on average, most of all on nitrides, SiC and diamond, and their differences were worse than predicting none (1.04 against 0.54 J/m²). The dipole is unchecked. Where two metals' barriers were calculated to differ by 0.65 eV or more, the measured difference was typically a third of that, so a ranking of metals is the calculation's, and may not hold in real contacts. The 25 electron barriers that were calculated at 0.6 eV or less, with 1.5 eV or more for holes, were 0.5 eV too low on average. About a fifth of the library was added after this comparison: most of its magnets, ordered alloys and semimetals, every crystal of over 24 atoms, and those with Pr, Nd or a noble gas. Eleven electron barriers with those metals, seven of them Cr's, were then 0.77 eV off, or 0.43 without Cr on BN, which was 2.2 eV too low. Three more were stopped unfinished.", "properties": {"electron barrier": {"bar": "missed, with an error in a change of substrate of 0.63 eV, against a bar of 0.40 and 1.31 for predicting no change", "least_change_taken_as_resolved": "0.65 eV"}, "hole barrier": {"bar": "missed, with an error in a change of substrate of 0.80 eV, against a bar of 0.40 and 1.71 for predicting no change", "least_change_taken_as_resolved": "0.8 eV"}}, "failed": {"a barrier's change between two metals on one substrate": "an error of 0.44 eV, against a bar of 0.40 and 0.38 for predicting no change", "work of separation": "an error in a change of 1.04 J/m², against a bar of 0.45 and 0.54 for predicting no change"}}, "known_limit": "Against measurements of liquid metals on crystals with a gap, this method's works of separation did worse than predicting no change. They are those of ideal, clean faces, and can be many times the measured ones, above all on diamond, SiC and nitrides.", "warnings": ["Nothing tests how far the two crystals would react in time, or whether this interface could be grown. Other faces, endings or oxygen contents can give very different values."], "caution": "Some of these results are doubtful; see the notes after them.", "substrate": {"formula": "Cu2O", "space_group": "Pn-3m", "lattice_lengths_A": [4.24, 4.24, 4.24], "face": "(110)", "cells_in_the_ending": 1, "outer_planes_before_relaxing": "Cu, Cu₂O₂ at 1.5 Å, Cu₂ at 3.0 Å (the cut goes through a plane of Cu₂, and leaves it partly filled, with Cu)", "on_the_relaxed_bare_face": "each element's outermost atom lies at a depth of 0.0 Å for Cu and 0.4 Å for O", "hse06_gap_eV": 1.95, "r2scan_rvv10_gap_without_spin_orbit_coupling_eV": 0.79, "spin_orbit_coupling_included": true, "bare_ionisation_energy_eV": 5.28, "bare_electron_affinity_eV": 3.33}, "film": {"formula": "RuAl", "space_group": "Pm-3m", "lattice_lengths_A": [2.979, 2.979, 2.979], "face": "(110)", "cells_in_the_ending": 1, "outer_planes_before_relaxing": "RuAl, RuAl at 2.1 Å", "on_the_relaxed_bare_face": "each element's outermost atom lies at a depth of 0.0 Å for Ru and 0.0 Å for Al", "note": "The lattice lengths are the unstrained crystal's, and the bare levels the strained film's.", "bare_work_function_eV": 4.82}, "fit": "2 cells of RuAl(110) on 1 of Cu₂O(110), with [1-10] along [001], in 25.4 Å² and 72 atoms; the film is strained by +0.7% and +0.7% in the plane and −0.3% along its normal", "values": {"electron_barrier_eV": 0.99, "hole_barrier_eV": 0.96, "work_of_separation_J_per_m2": 2.38, "shortest_distance_across_A": 2.14, "interface_dipole_eV": 0.49}, "standard_errors": {}, "definitions": {"electron_barrier_eV": "The substrate's conduction edge less the Fermi level.", "hole_barrier_eV": "The Fermi level less the substrate's valence edge.", "work_of_separation_J_per_m2": "The energy to part the interface into two relaxed slabs, with the film still strained.", "shortest_distance_across_A": "The shortest distance between an atom of the substrate and one of the film.", "interface_dipole_eV": "How far joining raises the film's levels against the substrate's, from where a common vacuum level puts them."}, "search": ["the learned potential PET-MAD, with D3's dispersion, relaxed 32 placings, and has a work of separation of 2.70 J/m² for this one, against its own bare slabs", "Cu₂O ends, before relaxing and in one cell of its face, in Cu, Cu₂O₂ at 1.5 Å, Cu₂ at 3.0 Å (the cut goes through a plane of Cu₂, and leaves it partly filled, with Cu)", "RuAl ends, before relaxing and in one cell of its face, in RuAl, RuAl at 2.1 Å"], "other_endings": [], "bonding": "shortest distance across 2.14 Å (Ru–O, the film's atom first); contacts within 1.17 times their covalent radii and 0.7 Å of both atoms' shortest: Ru–O 3.9 per nm² at 2.14 Å, Al–Cu 7.9 per nm² at 2.44–2.45 Å, Ru–Cu 23.6 per nm² at 2.52–2.95 Å", "structure": {"cell_A": [[4.24, 0.0, 0.0], [0.0, 5.996, 0.0], [0.0, 0.0, 48.0]], "symbols": "Cu Cu Cu O O Cu Cu Cu Cu O O Cu Cu Cu Cu O O Cu Cu Cu Cu O O Cu Cu Cu Cu O O Cu Cu Cu Cu O O Cu Cu Cu Cu O O Cu Cu Cu Cu O O Cu Ru Al Ru Al Ru Al Ru Al Ru Al Ru Al Ru Al Ru Al Ru Al Ru Al Ru Al Ru Al", "substrate_atoms": 48, "positions_from_the_learned_potential_A": [[1.82, 3.0, 6.74], [3.36, 4.6, 7.55], [3.36, 1.41, 7.55], [0.05, 3.0, 7.39], [2.24, 0.0, 7.42], [1.14, 0.0, 8.87], [0.92, 3.0, 9.05], [3.24, 1.52, 10.41], [3.24, 4.49, 10.4], [0.05, 0.01, 10.37], [2.15, 3.0, 10.43], [1.06, 3.0, 11.89], [1.06, 0.0, 11.89], [3.18, 4.5, 13.39], [3.18, 1.5, 13.39], [0.0, 3.0, 13.39], [2.12, 0.0, 13.39], [1.06, 0.0, 14.89], [1.06, 3.0, 14.89], [3.18, 1.5, 16.38], [3.18, 4.5, 16.38], [0.0, 0.0, 16.38], [2.12, 3.0, 16.38], [1.06, 3.0, 17.88], [1.06, 0.0, 17.88], [3.18, 4.5, 19.38], [3.18, 1.5, 19.38], [0.0, 3.0, 19.38], [2.12, 0.0, 19.38], [1.06, 0.0, 20.88], [1.06, 3.0, 20.88], [3.18, 1.5, 22.38], [3.18, 4.5, 22.38], [0.0, 0.0, 22.38], [2.12, 3.0, 22.38], [1.06, 3.0, 23.88], [1.06, 0.0, 23.88], [3.3, 4.5, 25.29], [3.3, 1.51, 25.26], [0.11, 3.01, 25.47], [2.24, 0.0, 25.26], [0.93, 0.05, 26.54], [0.96, 3.18, 27.1], [2.9, 1.77, 28.42], [2.85, 4.82, 28.35], [3.76, 0.29, 27.69], [1.88, 3.29, 28.7], [0.81, 0.29, 29.09], [0.55, 3.27, 41.26], [2.67, 4.77, 41.23], [2.67, 3.27, 39.17], [0.56, 4.77, 39.2], [0.56, 3.27, 37.11], [2.67, 4.77, 37.1], [2.67, 3.27, 35.01], [0.56, 4.77, 35.03], [0.55, 3.27, 32.96], [2.68, 4.76, 32.89], [2.66, 3.27, 30.73], [0.53, 4.75, 30.96], [0.55, 0.27, 41.26], [2.67, 1.77, 41.23], [2.67, 0.27, 39.17], [0.56, 1.77, 39.2], [0.56, 0.27, 37.11], [2.67, 1.77, 37.1], [2.68, 0.27, 35.0], [0.56, 1.77, 35.03], [0.56, 0.27, 32.97], [2.68, 1.78, 32.88], [2.65, 0.27, 30.77], [0.52, 1.79, 30.97]], "relaxed_positions_A": [[1.82, 3.0, 6.74], [3.36, 4.6, 7.55], [3.36, 1.41, 7.55], [0.05, 3.0, 7.39], [2.24, 0.0, 7.42], [1.14, 0.0, 8.87], [0.92, 3.0, 9.05], [3.24, 1.52, 10.41], [3.24, 4.49, 10.4], [0.05, 0.01, 10.37], [2.15, 3.0, 10.43], [1.06, 3.0, 11.89], [1.06, 0.0, 11.89], [3.18, 4.5, 13.39], [3.18, 1.5, 13.39], [0.0, 3.0, 13.39], [2.12, 0.0, 13.39], [1.06, 0.0, 14.89], [1.06, 3.0, 14.89], [3.18, 1.5, 16.38], [3.18, 4.5, 16.38], [0.0, 0.0, 16.38], [2.12, 3.0, 16.38], [1.06, 3.0, 17.88], [1.06, 0.0, 17.88], [3.18, 4.5, 19.38], [3.18, 1.5, 19.38], [0.0, 3.0, 19.38], [2.12, 0.0, 19.38], [1.06, 0.0, 20.88], [1.06, 3.0, 20.88], [3.18, 1.5, 22.38], [3.18, 4.5, 22.38], [0.0, 0.0, 22.38], [2.12, 3.0, 22.38], [1.06, 3.0, 23.88], [1.06, 0.0, 23.88], [3.31, 4.48, 25.32], [3.31, 1.52, 25.29], [0.15, 3.0, 25.49], [2.27, -0.01, 25.23], [1.0, 0.06, 26.56], [1.03, 3.18, 27.11], [2.89, 1.72, 28.45], [2.85, 4.83, 28.4], [3.78, 0.28, 27.65], [1.9, 3.28, 28.73], [0.78, 0.28, 29.09], [0.56, 3.28, 41.3], [2.68, 4.78, 41.27], [2.68, 3.28, 39.21], [0.56, 4.77, 39.24], [0.56, 3.28, 37.15], [2.68, 4.78, 37.13], [2.68, 3.28, 35.04], [0.56, 4.77, 35.06], [0.56, 3.28, 32.98], [2.68, 4.77, 32.92], [2.64, 3.28, 30.74], [0.49, 4.78, 31.0], [0.56, 0.28, 41.3], [2.68, 1.78, 41.27], [2.68, 0.28, 39.21], [0.56, 1.78, 39.24], [0.56, 0.28, 37.15], [2.68, 1.78, 37.13], [2.68, 0.28, 35.03], [0.56, 1.78, 35.06], [0.56, 0.28, 33.0], [2.68, 1.78, 32.91], [2.62, 0.28, 30.8], [0.49, 1.78, 31.0]], "largest_force_eV_per_A": 0.013}, "notes_on_the_results": {"warnings": ["Cu₂O's bare levels, and so the dipole, are those of its partly filled plane, and may be far from a real surface's. So may the line-up, where the crystals hardly bond.", "Alone, the slab of Cu₂O has rearranged, moving an atom of Cu by 1.8 Å. Its bare levels are that slab's, and the work is measured against it.", "The method joins the film to the table's slab again only where under 0.5 J/m² of work is left, so this joined cell is the search's own, and may not be the lowest. A lower one would have a higher work, and could have another line-up and dipole.", "The comparison with measurements had each search's own bare slabs and joined cell, so it doesn't test a work that is found this way."]}, "run_times": ["structure search with the learned potential PET-MAD and D3 (72 atoms): 118 s on 16 vCPUs (Intel Xeon).", "r²SCAN+rVV10 potentials and edges of a bulk crystal in our DFT code (6 atoms): 6 s on 16 vCPUs (AMD EPYC).", "HSE06 band edges of a bulk crystal in our DFT code (6 atoms): 9 s on 16 vCPUs (AMD EPYC).", "r²SCAN+rVV10 relaxation of a slab in our DFT code, 3 runs (24 to 72 atoms): 19 to 186 s each on 16 vCPUs (AMD EPYC, Intel Xeon).", "r²SCAN+rVV10 single point of a slab in our DFT code, 3 runs (24 to 72 atoms): 14 to 253 s each on 16 vCPUs (AMD EPYC).", "r²SCAN+rVV10 single point of the table's slab in our DFT code (48 atoms): 168 s on 16 vCPUs (Intel Xeon).", "HSE06 band edges of Cu₂O, at listed points and over the zone, in our DFT code (6 atoms): 9 s on 16 vCPUs (AMD EPYC)."]}